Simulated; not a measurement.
{"film": "amorphous In–Hf–Zn oxide (In:Hf:Zn = 3:1:2)", "defect": "an oxygen vacancy", "series": "Oxygen vacancies in amorphous In–Hf–Zn oxide (In:Hf:Zn = 3:1:2), from site to site", "method": "Plane-wave PAW DFT in our DFT code, at the one k-point (¼, ¼, ¼) and at the film's own fixed lattice. r²SCAN found the structures, with the middle of a smooth cutoff at 330 eV in the searches and then at 540 eV. HSE06, DD-PBE0 and HISS are single points at those structures, at 510 eV. DD-PBE0 has 1/ε∞ = 0.251 of exact exchange, by the film's calculated ε∞, and HISS is a double range-separated hybrid. An even number of electrons was relaxed without spin, and then tested for a lower magnetic state in r²SCAN, but in the hybrids only at saddles with a narrow gap. \"HSE06, relaxed\" is no single point, but has each structure converged again in HSE06. At each charge DFT relaxed starting structures about the site, and for a full shell that stayed there a learned potential proposed more. The lowest form at the site was taken, which needn't be the lowest in the cell. Where hops were searched, it then settled, step by step, into any lower minimum that it reaches with its electrons kept, either over less than 0.2 eV or, if that minimum is no hop away, by a way no higher than its lowest hop. Values are for the settled form unless they say otherwise. A vacancy lies at that O site of the perfect film which is left over when all O are matched to those by the least movement, so it can move while trapped electrons stay on some of the same metals. An ionised one often settles at another site, and its main level then includes that move. Annealing, which wasn't done, would let an ionised one find lower sites and the glass close up further about it, and so raise its levels. Where no other start held two electrons, some moved metals or an O by 1 to 3 Å to make room for them, and how fast such a form arises is unknown. A hop moves an O or H by over 1.5 Å to another site, or changes what an H is bonded to. It keeps any trapped electrons at every minimum and saddle on its way, and in r²SCAN has a barrier back of at least 0.15 eV. Its barrier is r²SCAN's highest saddle over the start, with no zero-point energy or correction for images. Where it has several, those within 0.1 eV of that one were tested too, and some lower ones, as where its prefactor is large. Its rate adds the waiting time over any of them that lengthens the wait by a quarter or more in some method. An untested one may still be the slowest. A rate is along that one way, and counts no time in any minimum but the start. A hop's end may fall further. A single hop may be undone, so these aren't the activation energies of diffusion. Climbing-image nudged elastic bands (NEBs) ran towards the likeliest neighbouring minima. A saddle was sought at each hump, and any that converged was relaxed down both sides, until saddles, or NEBs with no hump, joined the two ends, or a few rounds had run. The lowest hops found are given, with each sort of end in turn. Rates are from harmonic transition-state theory with quantum modes and no thermal expansion, times Skodje and Truhlar's tunnelling factor for a parabolic barrier. A prefactor is one saddle's rate divided by exp(−barrier/kT), so it includes the zero-point energy, which the barrier leaves out. Every method's rate has r²SCAN's prefactor, in which any other mode within 15 cm⁻¹ of zero counts as 15. The modes are the whole cell's, at the lower cutoff. Structures and charges are r²SCAN's. A metal counts as bonded to O and to H within 2.65 and 2.45 Å for In, 2.75 and 2.45 Å for Hf and 2.5 and 2.25 Å for Zn. A bond to O is broken or made if it passes that by 0.15 Å on both sides. Coordinates are in Å from the O, the vacant site, the H or the middle of two H.", "film's_making": "The film is modelled by 6 cubic and periodic cells of 145 atoms, with no surface and no hydrogen of their own. They're fully oxidised (In at +3, Hf at +4, Zn at +2), so no cation dopes them, and they have no carriers. A learned potential cooled each from a melt, at 30 K/ps from 1,900 to 700 K, at no pressure. Its cations began mixed at random, and cells so small can't show whether they would separate. 1 more of this film's cells was dropped for beginning to crystallise. r²SCAN relaxed the cells to zero pressure, though a cube keeps a shear stress, mostly of 1 to 2 GPa, and aged them: it put a vacancy (neutral, and +2) or a proton at each O, or a hydride beside each metal atom, relaxed, undid that and relaxed again, and kept forms that were over 0.04 eV lower with no O–O or metal–metal bond. A wider search can still find lower ones. A sputtered or ALD film isn't made so, and its structure may differ.", "known_errors": "A random sample of defects was repeated, across some tens of amorphous oxides of In or Sn with various other cations. At the same structures, 55 r²SCAN barriers differed in VASP by 0.04 eV (root mean square; 5% of their mean). Against the RPA at the same structures, 227 barriers differed by 14% of their mean in r²SCAN, 8% in HSE06, 7% in DD-PBE0 and 18% in HISS (root mean squares). On average r²SCAN's were 7% lower, and HISS's 7% higher. The following tests are of the same methods in amorphous In–Ga–Zn oxides, and not in this film. At 34 sites r²SCAN's search was repeated with twice the effort and another seed. Of their 50 lowest barriers, 37 stayed within 0.05 eV. The rest moved by a median of 24%, and three several-fold, mostly as the defect began in another form. At the full cutoff and with opposite finite differences, 12 hops' r²SCAN prefactors moved by 0.08 of a decade (root mean square; 20%), but the harmonic approximation itself wasn't tested. Converged again in cells eight times as large, in r²SCAN at the lower cutoff, 61 barriers moved by 0.10 eV (root mean square; 12% of their mean), and most where the defect rearranges the film widely. Nine more had saddles whose filled level lay over r²SCAN's conduction edge or within 0.3 eV of it, and at least four of those ionised. Even with their electrons kept at the defect, the nine fell by 25% on average (17% in HSE06 at those structures), and two by over 75%. ", "lab_check": "Nothing that this method gives for defects in this film has been checked against measurements. Against six measured amorphous oxides with Sn or Mg, HSE06's gaps were on average 31% too narrow, and HISS's and DD-PBE0's 12 and 15% off (root mean squares). What follows is of the same method in oxides of In, Ga and Zn alone. We found no measured barrier or rate that is known to be this defect's, so these values are unchecked. Models of films' anneals and transistors' drift that were built on like calculations have missed their tests against measurements.", "cell": {"atoms": "In30 Hf10 Zn20 O85", "side_Å": 12.21, "film's_density_g/cm³": 7.16}, "site": "cell 2, site 129 (In2HfZn), an O that was chosen at random, apart from its cell's others", "charges": [{"charge": "+2", "start": {"vacant_O_site_in_the_perfect_film": {"its_metals_(and_how_many_O_each_has)": "Zn at 2.04 Å (4 O), In at 2.17 Å (6 O), Hf at 2.21 Å (6 O), In at 2.33 Å (6 O)", "Bader_charge_e": -1.34, "electron's_potential_energy_over_the_mean_at_O_eV": -0.01}}, "search": "13 relaxations at neighbouring places, 20 NEBs and 20 saddles", "hops": [{"hop": "the vacancy moves", "saddles_on_the_way": 2, "film's_change": {"furthest_move": "O by 1.97 Å", "move_over_0.5_Å": "7 O and 1 Zn", "bonds_broken": "3 In–O and 2 Zn–O", "bonds_made": "4 In–O, 1 Hf–O and 2 Zn–O"}, "saddle": {"its_unstable_mode_moves_most": "O", "moving_O's_metals": "Hf at 1.88 Å (5 O), In at 2.11 Å (5 O)", "atoms_within_3.5_Å_of_the_moving_O_xyz": "O 0.00 0.00 0.00; Hf -1.71 0.48 0.64; In 1.97 -0.76 -0.13; O -1.72 2.08 -0.70; O 1.05 -2.56 0.47; O 2.24 0.26 -1.93; O -1.77 -0.52 2.45; O 2.76 0.25 1.48; In -0.41 -3.05 -0.89; In 0.24 3.02 -1.09; O -1.37 -0.05 -2.96; O -3.24 -0.28 -0.39; O 0.78 -2.19 -2.54; O 0.10 2.00 -2.84; Zn 2.30 2.09 1.59", "imaginary_wavenumber_cm⁻¹": 59}, "end": {"metals_about_the_emptied_site": "In2Zn2"}, "end_over_the_start_eV": {"r²SCAN": -0.6, "HSE06": -0.53, "DD-PBE0": -0.54, "HISS": -0.49, "HSE06, relaxed": -0.54}, "barrier_eV": {"r²SCAN": 0.24, "HSE06": 0.17, "DD-PBE0": 0.17, "HISS": 0.08, "HSE06, relaxed": 0.18}, "barrier's_range_across_methods": {"eV": 0.16, "percent_of_their_mean": 93}, "zero-point_change_eV": 0.01, "other_saddles_that_slow_it": [{"over_r²SCAN's_highest_eV": {"r²SCAN": -0.16, "HSE06": -0.09, "DD-PBE0": -0.09, "HISS": 0.0}, "imaginary_wavenumber_cm⁻¹": 58, "zero-point_change_eV": -0.01, "prefactor_THz": {"100 °C": 8.7, "250 °C": 8.7, "400 °C": 8.7}}], "rates": {"100 °C": {"prefactor_THz": 3.2, "log10_of_the_rate_per_second": {"r²SCAN": 9.2, "HSE06": 10.1, "DD-PBE0": 10.2, "HISS": 11.2, "HSE06, relaxed": 10.1}, "range_in_decades": 2.0}, "250 °C": {"prefactor_THz": 3.6, "log10_of_the_rate_per_second": {"r²SCAN": 10.2, "HSE06": 10.9, "DD-PBE0": 10.9, "HSE06, relaxed": 10.8}, "range_in_decades": 0.7}, "400 °C": {"prefactor_THz": 3.8, "log10_of_the_rate_per_second": {"r²SCAN": 10.8, "HSE06": 11.2, "DD-PBE0": 11.2, "HSE06, relaxed": 11.2}, "range_in_decades": 0.5}}, "notes": ["No rate is given where the highest saddle counted, with its zero-point energy, is under 2kT, or where it would pass kT/h, as the theory then fails.", "Its rates count the other saddle given too, while the barrier and the prefactor beside them are those of r²SCAN's highest alone. A height over it is from single points at both saddles, as the search left them, with spin tested only at a narrow gap. Relaxed HSE06 takes HSE06's."]}, {"hop": "the vacancy moves", "saddles_on_the_way": 1, "film's_change": {"furthest_move": "O by 2.14 Å", "move_over_0.5_Å": "5 O, 1 In and 2 Zn", "bonds_broken": "2 In–O and 1 Zn–O", "bonds_made": "3 In–O, 1 Hf–O and 3 Zn–O"}, "saddle": {"its_unstable_mode_moves_most": "O", "moving_O's_metals": "Zn at 1.86 Å (4 O), In at 1.97 Å (5 O), In at 2.52 Å (7 O)", "atoms_within_3.5_Å_of_the_moving_O_xyz": "O 0.00 0.00 0.00; Zn 1.20 -1.10 0.90; In -0.85 -0.25 -1.76; In -0.49 2.47 -0.05; O 1.57 2.00 0.92; O -2.20 1.37 -0.94; In -1.65 -0.07 2.25; O -1.15 1.87 1.85; O 0.46 -0.39 2.83; In 2.49 1.63 -0.88; O 2.91 -0.36 1.41; O -0.50 1.48 -2.97; O -2.71 -1.37 -1.44; O 1.44 -3.00 0.85", "imaginary_wavenumber_cm⁻¹": 141}, "end": {"metals_about_the_emptied_site": "In2Zn2"}, "end_over_the_start_eV": {"r²SCAN": -1.01, "HSE06": -0.84, "DD-PBE0": -0.85, "HISS": -0.69, "HSE06, relaxed": -0.85}, "barrier_eV": {"r²SCAN": 0.42, "HSE06": 0.47, "DD-PBE0": 0.47, "HISS": 0.54, "HSE06, relaxed": 0.48}, "barrier's_range_across_methods": {"eV": 0.12, "percent_of_their_mean": 26}, "zero-point_change_eV": -0.02, "rates": {"100 °C": {"prefactor_THz": 6.9, "log10_of_the_rate_per_second": {"r²SCAN": 7.2, "HSE06": 6.5, "DD-PBE0": 6.5, "HISS": 5.5, "HSE06, relaxed": 6.4}, "range_in_decades": 1.7}, "250 °C": {"prefactor_THz": 6.6, "log10_of_the_rate_per_second": {"r²SCAN": 8.8, "HSE06": 8.3, "DD-PBE0": 8.3, "HISS": 7.6, "HSE06, relaxed": 8.2}, "range_in_decades": 1.2}, "400 °C": {"prefactor_THz": 6.5, "log10_of_the_rate_per_second": {"r²SCAN": 9.7, "HSE06": 9.3, "DD-PBE0": 9.3, "HISS": 8.7, "HSE06, relaxed": 9.3}, "range_in_decades": 0.9}}}, {"hop": "the vacancy moves", "saddles_on_the_way": 3, "at_the_highest": "a rearrangement on the way", "film's_change": {"furthest_move": "O by 3.76 Å", "move_over_0.5_Å": "7 O and 3 Zn", "bonds_broken": "4 In–O, 2 Hf–O and 6 Zn–O", "bonds_made": "5 In–O, 2 Hf–O and 6 Zn–O"}, "saddle": {"its_unstable_mode_moves_most": "O", "moving_O's_metals": "Zn at 1.89 Å (4 O), Hf at 2.07 Å (6 O), In at 2.15 Å (5 O), Zn at 2.47 Å (5 O)", "atoms_within_3.5_Å_of_the_moving_O_xyz": "O 0.00 0.00 0.00; Zn -0.40 -1.20 1.40; Hf 1.02 0.30 -1.78; In -0.76 1.98 0.30; Zn -2.17 -0.03 -1.19; O -0.88 1.41 -1.88; O 0.55 -1.64 -2.10; O 0.77 -0.42 2.78; O 2.25 1.77 -1.08; O -1.01 1.78 2.31; O -2.07 -0.71 2.41; O -2.40 -2.02 -1.23; In 2.74 -0.64 1.88; O 2.24 -2.51 0.79", "imaginary_wavenumber_cm⁻¹": 104}, "end": {"metals_about_the_emptied_site": "InHf2Zn"}, "end_over_the_start_eV": {"r²SCAN": -1.23, "HSE06": -1.21, "DD-PBE0": -1.22, "HISS": -1.25}, "barrier_eV": {"r²SCAN": 0.62, "HSE06": 0.73, "DD-PBE0": 0.72, "HISS": 0.88, "HSE06, relaxed": 0.74}, "barrier's_range_across_methods": {"eV": 0.25, "percent_of_their_mean": 34}, "zero-point_change_eV": -0.04, "rates": {"100 °C": {"prefactor_THz": 52.0, "log10_of_the_rate_per_second": {"r²SCAN": 5.3, "HSE06": 3.9, "DD-PBE0": 3.9, "HISS": 1.9, "HSE06, relaxed": 3.8}, "range_in_decades": 3.4}, "250 °C": {"prefactor_THz": 46.0, "log10_of_the_rate_per_second": {"r²SCAN": 7.7, "HSE06": 6.7, "DD-PBE0": 6.7, "HISS": 5.2, "HSE06, relaxed": 6.6}, "range_in_decades": 2.4}, "400 °C": {"prefactor_THz": 44.0, "log10_of_the_rate_per_second": {"r²SCAN": 9.0, "HSE06": 8.2, "DD-PBE0": 8.2, "HISS": 7.1, "HSE06, relaxed": 8.1}, "range_in_decades": 1.9}}, "notes": ["At the end, relaxing in HSE06 led to another structure, with a move of 0.6 Å, so that has no value."]}]}, {"charge": "0", "start": {"vacant_O_site_in_the_perfect_film": {"its_metals_(and_how_many_O_each_has)": "Zn at 2.04 Å (4 O), In at 2.17 Å (6 O), Hf at 2.21 Å (6 O), In at 2.33 Å (6 O)", "Bader_charge_e": -1.34, "electron's_potential_energy_over_the_mean_at_O_eV": -0.01}, "trapped_electrons": {"of_the_highest_filled_level": "In with 4 O has 25% (and gains 0.90 e), Zn with 3 O has 13% (and gains 0.27 e)", "closest_of_those_metals": "In–Zn at 2.71 Å, against 3.34 in the perfect film"}}, "search": "14 relaxations at neighbouring places, 15 NEBs and 14 saddles", "ionising": "It can give electrons to the conduction band. In r²SCAN the lowest such way found has its top 0.54 eV over the start. That is only an upper bound, and has no rate, since the band lies well over its true edge at this k-point. That way is lower than any hop that was found at this charge, so in r²SCAN it would probably ionise first.", "hops": [{"hop": "the vacancy moves", "saddles_on_the_way": 2, "at_the_highest": "a rearrangement on the way", "film's_change": {"furthest_move": "O by 3.10 Å", "move_over_0.5_Å": "4 O, 1 In and 1 Zn", "bonds_broken": "1 In–O, 2 Hf–O and 2 Zn–O", "bonds_made": "4 In–O, 2 Hf–O and 2 Zn–O"}, "saddle": {"its_unstable_mode_moves_most": "O", "moving_O's_metals": "Zn at 1.92 Å (3 O), Hf at 2.25 Å (6 O), In at 2.45 Å (5 O), In at 2.54 Å (5 O)", "atoms_within_3.5_Å_of_the_moving_O_xyz": "O 0.00 0.00 0.00; Zn 1.20 1.17 -0.94; Hf 1.30 -1.07 1.50; In 0.35 -1.55 -1.87; In -1.59 1.87 0.63; O -0.40 -0.75 2.65; O 0.81 -2.91 0.79; O 0.30 2.55 -1.92; O 0.06 2.68 1.82; O -1.85 -1.44 -2.24; O 2.58 0.40 1.97; O 2.45 2.23 0.04; Zn -2.05 -1.54 2.14", "imaginary_wavenumber_cm⁻¹": 269}, "end": {"trapped_electrons": {"of_the_highest_filled_level": "In with 4 O has 25% (and gains 0.81 e), Zn with 3 O has 17% (and gains 0.39 e)", "closest_of_those_metals": "In–Zn at 2.62 Å, against 3.36 in the perfect film"}, "metals_about_the_emptied_site": "InHfZn"}, "end_over_the_start_eV": {"r²SCAN": -0.13, "HSE06": 0.02, "DD-PBE0": 0.01, "HISS": 0.09, "HSE06, relaxed": 0.02}, "barrier_eV": {"r²SCAN": 2.01, "HSE06": 2.33, "DD-PBE0": 2.39, "HISS": 2.88, "HSE06, relaxed": 2.32}, "barrier's_range_across_methods": {"eV": 0.87, "percent_of_their_mean": 36}, "zero-point_change_eV": -0.12, "rates": {"100 °C": {"prefactor_THz": 5900.0, "log10_of_the_rate_per_second": {"HSE06": -15.7, "DD-PBE0": -16.5, "HISS": -23.2, "HSE06, relaxed": -15.6}, "range_in_decades": 7.6}, "250 °C": {"prefactor_THz": 4000.0, "log10_of_the_rate_per_second": {"HSE06": -6.8, "DD-PBE0": -7.4, "HISS": -12.2, "HSE06, relaxed": -6.8}, "range_in_decades": 5.4}, "400 °C": {"prefactor_THz": 3300.0, "log10_of_the_rate_per_second": {"HSE06": -1.9, "DD-PBE0": -2.4, "HISS": -6.1, "HSE06, relaxed": -1.9}, "range_in_decades": 4.2}}, "notes": ["At the saddle, in r²SCAN, the highest filled level lies over the conduction edge or within 0.3 eV of it, so in a larger cell the band may take its electrons.", "At the saddle, in HISS, two electrons are unpaired, though the structure was found without spin.", "Its prefactor is unusually large, as the modes are much softer at the saddle. The harmonic rate may be too high, or another of its saddles may limit it."]}], "notes": ["The search went on past any minimum in which its electrons stayed on the same two metals, or in the same lone pair of a Sn, Sb or Ge, and counted that as its own site."]}], "note_on_the_runs": "A run of rough relaxations has up to four, with the time of all and the steps of the longest.", "run_times": ["rough r²SCAN relaxations of a search, in our DFT code, 8 runs (144 atoms): 103 to 1,480 s each on 4 vCPUs (AMD EPYC, Intel Xeon).", "rough r²SCAN bands, with their saddles and descents, in our DFT code, 35 runs (144 atoms): 162 to 7,015 s each on 4 vCPUs (AMD EPYC, Intel Xeon).", "r²SCAN saddle search and single point, in our DFT code, 5 runs (144 atoms): 260 to 730 s each on 8 vCPUs (AMD EPYC, Intel Xeon).", "single points in HSE06, DD-PBE0, HISS, with the search for lower states, in our DFT code, 8 runs (144 atoms): 40 to 175 s each on one H100.", "HSE06 saddle search and single point, in our DFT code, 4 runs (144 atoms): 27 to 35 s each on one H100.", "r²SCAN relaxation and single point, in our DFT code, 4 runs (144 atoms): 197 to 315 s each on 8 vCPUs (AMD EPYC, Intel Xeon).", "HSE06 relaxation and single point, in our DFT code, 4 runs (144 atoms): 22 to 29 s each on one H100.", "the whole cell's rough r²SCAN force constants, by finite differences, in our DFT code, 7 runs (144 atoms): 139 to 202 s each on one H100.", "single points in r²SCAN, HSE06, DD-PBE0, HISS, with the search for lower states, in our DFT code, 2 runs (144 atoms): 55 to 61 s each on one H100."]}